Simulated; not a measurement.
{"formula": "Fr2Sn3Te5", "space_group": "C2/m", "property": "electric field gradients and quadrupole couplings", "method": {"name": "r²SCAN+rVV10", "program": "dft", "known_error": "In our tests on 74 crystals, 83 quadrupole couplings of various elements lay typically 10% from the measured ones, and within 25% four times in five, though small ones can be far off."}, "notes": ["The gradients are for atoms at rest. Vzz is the tensor's principal value of largest size. A site's number counts its element's sites in the structure's order.", "Spin–orbit coupling is left out, which can move the gradients at and beside Sn and Te. In our tests it moved some heavy elements' by next to nothing, and Bi's in Bi₂Se₃ by over half.", "We haven't compared a gradient at Fr with measurement, so the known error doesn't cover it.", "The remaining notes are on the crystal's structure and ground state.", "Nearly all the compounds of Fr from which the hull is built are copies of like elements' compounds, so a missing competing phase is likelier than usual."], "caution": "Some of these results are doubtful; see the notes after them.", "values": {"sites": {"Fr": {"Vzz_1e21_V_per_m2": -10.6, "asymmetry": 0.49, "Vzz_axis": "towards a neighbouring Te"}, "Sn1": {"Vzz_1e21_V_per_m2": 2.8, "asymmetry": 0.43}, "Sn2": {"Vzz_1e21_V_per_m2": -9.42, "asymmetry": 0.33}, "Te1": {"Vzz_1e21_V_per_m2": 78.9, "asymmetry": 0.02}, "Te2": {"Vzz_1e21_V_per_m2": -26.5, "asymmetry": 0.95}, "Te3": {"Vzz_1e21_V_per_m2": 25.8, "asymmetry": 0.05}}}, "structure": {"cell": {"a": 18.057, "b": 4.563, "c": 11.91, "beta": 121.07}, "sites": [["Fr", "4i", 0.1833, 0, 0.749], ["Sn", "2a", 0, 0, 0], ["Sn", "4i", 0.4408, 0, 0.6838], ["Te", "2d", 0, 0.5, 0.5], ["Te", "4i", 0.1551, 0, 0.3001], ["Te", "4i", 0.4064, 0, 0.0664]], "relaxed_in": "r²SCAN+rVV10", "starting_structure": "a guess, made by putting other elements into another crystal's structure, with its cell estimated from like compounds, by learned potentials and a fit to DFT's volumes"}, "ground_state": {"method": "r²SCAN+rVV10", "program": "dft", "energy_above_hull_meV_per_atom": 32, "magnetic_order": "none"}, "notes_on_the_results": {"notes": ["Where the asymmetry is near 1, Vzz's sign and axis say little.", "The remaining notes are on the crystal's structure and ground state.", "In r²SCAN+rVV10, a gap as narrow as this crystal's is often half the real one, or less."]}, "run_times": {"this_property": ["r²SCAN+rVV10 single point with electric field gradients (10 atoms, 96 k-points): 23 s on 16 vCPUs (Intel Xeon)."]}}